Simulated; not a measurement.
{"material": "amorphous Sb₁₇Se₈₃", "family": "chalcogenide glasses", "design": {"Ge": 0, "As": 0, "Sb": 17, "Si": 0, "Ga": 0, "chalcogens": {"Se": 100}}, "nominal_atomic_percent": {"Sb": 17, "Se": 83.0}, "method": "One small cell of this glass. Two learned potentials were used, both NEPs fitted to r²SCAN-D3. The second is the first, fitted further with 1,739 structures of Sb with S, Se or Te. The second quenched this cell from the melt, at the density of its own larger glasses. The first's quench, which is also among the runs, only gave the glass's own record its density. r²SCAN-D3 in the DFT code relaxed the atoms without spin, with the volume held, and HSE06 was run on the result. A gap lies between a cell's highest filled and lowest empty levels at Γ. The gap without tail states leaves about four orbitals per hundred atoms out of each band. The formation energy is from the elements' crystals, with no correction. The quench is many orders of magnitude faster than any real melt's, and the glass has no hydrogen or pores, so a deposited film may be denser or lighter. This composition may crystallise or unmix when it is really melted. The potentials' structures are approximate, which can leave the gaps a little too narrow, and the second's haven't been compared with measurements. No glass with Sb and without Ge was compared with measurements.", "check_against_measurements": "None of these values has been checked against measurements.", "atoms_in_the_cell": {"Sb": 14, "Se": 67}, "shows_crystalline_order": false, "formation_energy_ev_per_atom": -0.022, "r2scan_gap_ev": null, "r2scan_gap_without_tail_states_ev": 1.618, "hse06_gap_ev": null, "hse06_gap_without_tail_states_ev": 2.151, "relaxation": {"converged": true, "largest_force_left_ev_per_angstrom": 0.039}, "structure_from_the_learned_potential": {"cubic_cell_side_angstrom": 13.723, "positions_angstrom": {"Sb": [[12.591, 13.47, 4.907], [8.971, 7.325, 11.555], [10.245, 4.02, 13.406], [7.861, 1.672, 11.56], [12.067, 12.141, 1.172], [12.894, 2.76, 2.178], [9.134, 6.821, 1.791], [9.164, 11.049, 3.12], [7.559, 1.875, 1.755], [1.715, 12.843, 10.572], [12.634, 6.163, 10.908], [3.602, 6.866, 10.952], [12.34, 10.645, 11.429], [3.661, 4.272, 8.405]], "Se": [[4.013, 6.297, 2.705], [11.817, 11.157, 3.714], [3.246, 0.009, 12.48], [5.951, 3.386, 3.169], [6.72, 3.157, 13.372], [8.339, 13.216, 4.34], [6.566, 6.64, 13.325], [7.015, 13.085, 12.448], [8.637, 11.51, 7.732], [4.614, 8.992, 7.384], [2.14, 10.852, 0.748], [2.471, 3.313, 12.377], [11.621, 6.493, 4.618], [11.799, 13.196, 8.504], [5.741, 13.676, 1.665], [5.745, 10.476, 5.953], [3.908, 11.55, 13.069], [11.78, 6.156, 13.386], [1.875, 11.07, 6.081], [0.981, 9.397, 11.243], [11.798, 9.767, 0.091], [9.95, 0.902, 8.67], [13.198, 2.718, 6.631], [9.497, 12.367, 0.905], [13.654, 8.144, 7.044], [2.036, 6.232, 8.975], [2.774, 10.28, 8.078], [6.075, 12.752, 3.79], [11.065, 8.014, 9.991], [8.314, 11.584, 11.192], [11.359, 7.869, 2.754], [6.906, 5.956, 7.21], [6.261, 2.359, 5.257], [11.179, 1.213, 3.311], [4.763, 5.615, 6.389], [6.013, 9.291, 2.117], [6.264, 0.097, 8.317], [11.026, 4.161, 10.253], [5.639, 8.761, 13.565], [4.145, 0.023, 7.345], [8.822, 5.041, 10.218], [7.314, 8.254, 9.755], [9.82, 4.336, 2.279], [9.716, 1.781, 6.495], [1.218, 13.486, 3.732], [8.3, 5.397, 5.399], [5.264, 4.972, 10.344], [7.989, 9.777, 6.302], [13.266, 13.066, 12.002], [1.544, 1.431, 9.298], [1.041, 0.961, 1.726], [4.04, 1.689, 5.666], [0.843, 4.581, 6.154], [1.84, 3.939, 4.123], [1.557, 8.836, 13.456], [11.44, 8.138, 6.292], [5.865, 1.858, 9.866], [4.07, 8.597, 3.229], [12.027, 2.171, 13.533], [0.645, 2.847, 10.921], [11.057, 3.723, 6.531], [2.22, 5.614, 12.827], [6.456, 10.233, 10.625], [7.673, 7.124, 3.948], [10.978, 11.122, 7.727], [1.698, 5.957, 2.913], [1.021, 9.063, 5.173]]}}, "structure_relaxed_by_dft": {"cubic_cell_side_angstrom": 13.723, "positions_angstrom": {"Sb": [[13.099, 13.243, 4.74], [8.632, 6.862, 11.957], [11.177, 3.506, 0.003], [6.983, 0.504, 12.116], [12.681, 12.553, 13.623], [0.986, 2.159, 2.046], [9.946, 6.634, 1.653], [9.917, 11.929, 2.201], [6.489, 2.05, 2.035], [1.13, 12.777, 10.32], [12.579, 5.92, 10.786], [4.141, 6.517, 11.414], [11.565, 10.151, 10.766], [3.688, 5.015, 8.131]], "Se": [[2.54, 6.505, 1.704], [12.433, 11.524, 2.889], [2.463, 13.513, 12.49], [4.535, 3.382, 3.045], [5.342, 2.029, 13.449], [9.335, 0.198, 3.746], [6.45, 6.0, 13.42], [7.014, 12.075, 13.652], [9.059, 10.558, 8.273], [4.422, 9.065, 7.647], [1.535, 10.201, 0.263], [2.687, 2.836, 11.451], [12.471, 7.378, 4.407], [10.095, 0.476, 8.756], [5.78, 13.351, 2.72], [5.763, 10.294, 6.08], [3.322, 11.348, 13.003], [12.243, 5.871, 13.389], [1.711, 11.521, 7.219], [0.387, 9.481, 10.483], [11.547, 10.07, 13.327], [8.735, 1.829, 7.386], [12.879, 4.538, 7.637], [10.374, 13.643, 0.308], [12.847, 8.775, 7.586], [2.51, 6.934, 9.323], [3.366, 10.808, 8.827], [7.278, 13.143, 4.548], [10.787, 7.601, 10.042], [8.059, 11.187, 11.712], [11.893, 8.268, 2.352], [7.326, 5.82, 6.893], [5.535, 3.178, 5.17], [12.656, 1.765, 3.604], [5.112, 6.509, 6.402], [5.647, 7.791, 2.929], [6.41, 13.39, 8.5], [10.981, 3.836, 10.496], [6.209, 8.181, 0.671], [4.72, 13.488, 6.909], [8.713, 4.594, 10.621], [7.259, 8.039, 10.006], [10.806, 4.352, 2.531], [10.286, 2.668, 5.844], [1.919, 13.132, 4.223], [8.145, 5.278, 4.797], [5.427, 4.747, 10.067], [7.967, 9.627, 6.402], [12.388, 13.182, 11.026], [1.357, 1.141, 8.708], [1.869, 13.44, 1.897], [4.108, 2.014, 6.614], [0.82, 5.745, 6.44], [1.653, 4.436, 4.685], [1.09, 8.455, 12.458], [11.095, 8.546, 6.0], [5.075, 13.568, 10.49], [3.343, 8.319, 2.979], [13.388, 2.089, 13.521], [0.808, 3.021, 9.947], [10.81, 4.856, 6.525], [2.515, 4.766, 12.686], [6.215, 9.787, 11.103], [8.695, 7.401, 3.87], [10.541, 12.258, 7.538], [0.713, 5.524, 2.781], [0.86, 9.652, 6.186]]}}, "notes_on_the_results": {"why_null": "Values of r2scan_gap_ev and hse06_gap_ev that aren't known to be sound are left out."}, "run_times": ["the first learned potential's quench at 0.5 K/ps in LAMMPS, 4 melts to a run, 4 runs (400 atoms): 4,212 to 4,271 s each on 4 vCPUs (AMD EPYC).", "the second learned potential's quench at 0.5 K/ps in LAMMPS, 16 melts to a run: 6,774 s on 16 vCPUs (AMD EPYC).", "the second learned potential's quench of small cells in LAMMPS, 6 cells to a run: 83 s on 8 vCPUs (Intel Xeon).", "r²SCAN-D3 relaxation of the atoms in the DFT code, 6 cells to a run: 576 s on 16 vCPUs (Intel Xeon).", "HSE06 single point, 6 cells to a run: 261 s on 16 vCPUs (Intel Xeon).", "r²SCAN-D3 single point, 6 cells to a run: 98 s on 16 vCPUs (Intel Xeon)."]}